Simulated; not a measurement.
{"reaction": "GeH(CH3)3 + Al(CH3)3 → Ge(CH3)4 + AlH(CH3)2", "what": "Exchange of ligands in the gas: H on Ge changes places with CH3 on the Al of Al(CH3)3.", "about": "One reaction of two uncharged molecules in the gas. The first is a precursor for atomic layer or chemical vapour deposition, a fragment of one or the product of its earlier exchanges, and the other a co-reactant, etchant, by-product or radical that it may meet. Such reactions run where doses overlap, and are only analogues of those on a surface. The reaction was listed by rule, so the same pair may react faster in another way, and its molecules may never have been made. Each is taken as a monomer, though some, such as BH3 and many of Al's, dimerise. Formulas show which atoms are joined, and no multiple bonds.", "method": {"program": "PySCF 2.15.1, in Gaussian basis sets with density fitting. Elements beyond Kr have scalar-relativistic core potentials, and lighter ones no relativity.", "search": "The learned potential OrbMol-v2 searched each molecule's shapes, conformers and spins. It sought the path from random guesses with the bonds half made, and by drawing the free molecules together, and followed each saddle down on both sides. Isomers of one complex are taken to interconvert freely.", "structures": "The lowest few forms of each molecule and the lowest path's saddles were relaxed in ωB97X-D3(BJ), in def2-TZVP with def2-SVP on C and H. So were that path's intermediates, and the reactants' complex and the deepest one where the potential binds them by over 34 kJ/mol, in one whole spin. That functional also gave the harmonic vibrations (by finite differences), the dipoles, the Mayer bond orders and the Hirshfeld charges, whose free atoms are spherical, spin-restricted Hartree–Fock ones.", "energies": "Single points on those structures in def2-TZVPD, with no counterpoise correction. ωB97M-V is the main method, and each molecule has the spin that is lowest in it. Open shells are unrestricted, and so is a singlet saddle, pair's complex or molecule with a partly filled d shell, where ωB97X-D3(BJ) finds that lower. Those states were tested for stability only in that functional, from which the others start. The d⁰ molecules of Cr, Ru and Os were tested too, unless a doubt says otherwise, but are taken as open shells only where all four functionals prefer that by 8 kJ/mol or more, since exact exchange favours it. Other singlet molecules are restricted and untested. r²SCAN has no exact exchange, and usually puts barriers too low. Spin–orbit coupling is left out, but for the levels of free O, OH and halogen atoms, which are from separate first-order PBE0 runs in our DFT code.", "CCSD(T)": "On restricted Hartree–Fock orbitals with a frozen core, in def2-TZVPP, plus MP2's change on going to def2-QZVPP. It isn't extrapolated to a complete basis. Transition metals' outer s and p shells, and the d shells of Ga to Br and In to I, are correlated in these valence bases with no counterpoise correction, which overbinds their saddles and complexes (by up to 26 kJ/mol, or 39%, in a few tests in MP2).", "thermal_terms": "Ideal gases at 1 bar, of rigid rotors with unscaled harmonic vibrations, each in one conformer. The entropy of modes under about 100 cm⁻¹ is damped by Grimme's formula. All the methods share these terms.", "rates": "Transition-state theory from the free reactants over each saddle, with Eckart's tunnelling. That is in series with their meeting, as hard spheres 5 Å across, and with the products' parting, by detailed balance with such a meeting (or for a single product, with its falling apart at kT/h). They're forward rates, in the limit of high pressure, with any complex in a steady state. An error of 10 kJ/mol changes one eightfold at 300 °C. The shared entropies' error can be tenfold too, and isn't in the spread."}, "known_errors": ["Against measurements on small molecules, ωB97M-V missed three of our five marks. Its reaction enthalpies are off by 7 kJ/mol on average (8%) in 27 cases with no transition metal, which passed, and by 20 (24%) in 14 with one, which missed. Its 16 rates of abstraction are off threefold on average, which passed. Its 12 other rates are off twentyfold, and their changes between like cases by 106%, which missed. The worst are its only two of transition metals: Ti(NMe2)4 with NH3 is ten million times too slow, for no known reason, and Fe(CO)4 with H2, which changes spin, 20,000 times too fast. Its 20 activation energies are off by 7 kJ/mol (42%), which missed. In that order CCSD(T), which lacks that Ti case, is off by 6%, 16%, elevenfold, eightfold and 21%. Four more cases have no calculated rate. Nearly all the rates are of silanes and germanes, and none is of Mo, W, Ru, Rh or Ir, nor of an exchange between centres, a silylation, an addition to an oxo or a transfer of O.", "In 47 random cases with a rate, most of them small, a separate search from other random starts gave one over ten times higher in 1 (2%), by 300,000 times, and over ten times lower in 2.", "DFT refines only the potential's lowest saddle for a stage, unless that fails. "], "molecules": {"GeH(CH3)3": {"spin": "singlet", "reacting_bonds": ["Ge–H 1.55 Å, order 0.94"], "charges_e": ["Ge +0.36"], "dipole_D": 0.56, "symmetry_number": 3}, "Al(CH3)3": {"spin": "singlet", "reacting_bonds": ["Al–C 1.96 Å, order 1.05"], "dipole_D": 0.01, "symmetry_number": 6}, "Ge(CH3)4": {"spin": "singlet", "reacting_bonds": ["Ge–C 1.95 Å, order 1.05"], "charges_e": ["Ge +0.40"], "dipole_D": 0.0, "symmetry_number": 12}, "AlH(CH3)2": {"spin": "singlet", "reacting_bonds": ["Al–H 1.59 Å, order 0.94"], "charges_e": ["Al +0.55"], "dipole_D": 0.75, "symmetry_number": 2}}, "reaction_enthalpy_at_298_K_kJ_mol": {"ωB97M-V": 10.6, "PW6B95-D3(BJ)": 12.1, "PBE0-D3(BJ)": 11.3, "r²SCAN-D4": 13.2, "CCSD(T)": 7.8, "range": "5.4 kJ/mol, 49% of their mean size", "signs": "agree"}, "of_which_zero_point_kJ_mol": -0.7, "reaction_entropy_at_298_K_J_mol_K": -8.4, "ωB97M-V_reaction_free_energy_at_1_bar_kJ_mol": {"100 °C": 13.5, "200 °C": 14.0, "300 °C": 14.3, "400 °C": 14.6}, "paths": [{"whole_spin": "singlet", "tries": 128, "path": "The lowest found. A lower one may exist.", "stages": [{"saddle_between": "the reactants' complex and the products' complex, by descents on the potential, whose saddle is like this one", "imaginary_mode_cm-1": "258i", "enthalpy_over_the_free_reactants_at_298_K_kJ_mol": {"ωB97M-V": 96.5, "PW6B95-D3(BJ)": 87.8, "PBE0-D3(BJ)": 84.6, "r²SCAN-D4": 83.2, "range": "13.3 kJ/mol, 15% of their mean size", "signs": "agree"}, "of_which_zero_point_kJ_mol": 9.0, "entropy_at_298_K_J_mol_K": -186.4, "parting": ["Ge–H 1.83 Å, order 0.37", "Al–C 2.06 Å, order 0.70"], "forming": ["Ge–C 2.47 Å, order 0.39", "Al–H 1.66 Å, order 0.50"], "other_bonds_between_the_two": ["Ge–Al 2.75 Å, order 0.25"], "charge_on_the_first_reactants_atoms_e": 0.12, "structure_Å": "C 0.00 0.00 0.00; H 0.78 -0.78 0.06; H -0.89 -0.40 -0.51; H 0.40 0.84 -0.60; Ge -0.47 0.64 1.78; H 1.33 0.61 2.11; C -0.55 -0.63 3.26; H -0.39 -0.10 4.21; H -1.54 -1.12 3.29; H 0.24 -1.39 3.16; C -2.33 1.26 1.61; H -2.48 1.99 0.80; H -2.91 0.35 1.35; H -2.74 1.66 2.55; Al 1.71 2.19 2.43; C 2.15 2.31 4.34; H 2.27 3.37 4.65; H 1.36 1.87 4.97; H 3.09 1.80 4.58; C 2.87 2.82 0.97; H 3.05 3.90 1.05; H 3.86 2.33 0.99; H 2.43 2.63 -0.02; C -0.14 3.06 2.16; H 0.46 3.97 2.38; H -0.58 3.26 1.17; H -0.93 3.06 2.92"}], "lowest_complexes_found": [{"what": "the reactants' complex", "enthalpy_over_the_free_reactants_at_298_K_kJ_mol": {"ωB97M-V": -28.0, "PW6B95-D3(BJ)": -32.2, "PBE0-D3(BJ)": -32.1, "r²SCAN-D4": -30.8, "range": "4.2 kJ/mol, 14% of their mean size", "signs": "agree"}, "entropy_at_298_K_J_mol_K": -152.1, "parting": ["Ge–H 1.57 Å, order 0.73", "Al–C 1.97 Å, order 1.03"], "forming": ["Ge–C 3.62 Å, order 0.00", "Al–H 1.95 Å, order 0.17"], "other_bonds_between_the_two": ["Ge–Al 3.22 Å, order 0.12"], "charge_on_the_first_reactants_atoms_e": 0.19}]}], "rates": {"°C": [100, 200, 300, 400], "log10_rate_constant_cm3_per_molecule_and_s": {"ωB97M-V": [-29.6, -26.6, -24.5, -23.1], "PW6B95-D3(BJ)": [-28.4, -25.6, -23.7, -22.4], "PBE0-D3(BJ)": [-28.0, -25.2, -23.4, -22.1], "r²SCAN-D4": [-27.8, -25.1, -23.3, -22.0], "range": [1.8, 1.5, 1.2, 1.1]}, "ωB97M-V_log10_chance_per_collision": [-20.1, -17.1, -15.1, -13.7], "ωB97M-V_limited_at_300_°C_by": "a saddle", "ωB97M-V_tunnelling_factor_at_the_highest_saddle": [1.0, 1.0, 1.0, 1.0]}, "run_times": ["search over shapes, conformers and spins, with the learned potential OrbMol-v2, 4 runs (10 to 17 atoms): 13 to 42 s each on 4 vCPUs (AMD EPYC, Intel Xeon).", "ωB97X-D3(BJ) relaxations and vibrations, and single points in four functionals, in PySCF, 3 runs (10 to 14 atoms): 106 to 320 s each on 4 vCPUs (AMD EPYC).", "ωB97X-D3(BJ) relaxations and vibrations, and single points in four functionals, in PySCF (17 atoms): 355 s on 8 vCPUs (AMD EPYC).", "search for a reaction's path, with the learned potential OrbMol-v2, 2 runs (27 atoms): 1,016 to 1,619 s each on 16 vCPUs (AMD EPYC).", "ωB97X-D3(BJ) saddle search and vibrations, and single points in four functionals, in PySCF (27 atoms): 3,435 s on 8 vCPUs (AMD EPYC).", "ωB97X-D3(BJ) relaxation of a complex, its vibrations, and single points in four functionals, in PySCF (27 atoms): 2,069 s on 8 vCPUs (AMD EPYC).", "CCSD(T) in a triple-zeta basis, and MP2 in that and a quadruple-zeta one, in PySCF, 2 runs (14 to 17 atoms): 494 to 1,178 s each on 16 vCPUs (AMD EPYC).", "CCSD(T) in a triple-zeta basis, and MP2 in that and a quadruple-zeta one, in PySCF (13 atoms): 398 s on 8 vCPUs (AMD EPYC).", "CCSD(T) in a triple-zeta basis, and MP2 in that and a quadruple-zeta one, in PySCF (10 atoms): 158 s on 4 vCPUs (AMD EPYC)."]}